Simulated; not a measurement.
{"material": "Fm-3m YP(100) on Pnnm OsAs₂(101)", "family": "metals on semiconductors and insulators", "design": {"substrate": "OsAs2", "film": "YP", "fit": 1}, "method": "One abrupt interface between two stoichiometric slabs in vacuum, at 0 K, with the film strained to the substrate. Indices are on the axes of each space group's standard setting. Each crystal was relaxed beforehand in r²SCAN+rVV10 in VASP. The learned potential PET-MAD ranked its faces and endings, and with D3 chose the arrangement, and but for magnetic metals and some other magnets set the film's thinning and inner displacements and each slab's far face, which DFT holds as they are. r²SCAN+rVV10 in our DFT code (PAW, 480 eV, dipole correction) relaxed up to 6 Å on each side of the interface, and the same atoms of each slab alone, for up to three pairs of endings. The values are those of the pair with the highest work of separation less the cost of its two cuts, which is the potential's less what the bare slabs gain in DFT. Band edges are those of the unstrained bulk crystals in HSE06, plus any spin–orbit shift from r²SCAN in VASP, lined up by the atoms' potentials in each slab's middle, and followed to the interface along any field there.", "check_against_measurements": {"summary": "The barriers were compared with published measurements on 249 pairs, whatever face was measured and with a pair's two barriers related by its measured gap, and were 0.45 eV off for electrons and 0.53 for holes (root mean square), with the largest misses on wide gaps. Their differences between two substrates under one metal beat predicting none, though for electrons only narrowly without the gaps of over 5 eV, but those between two metals on one substrate didn't: they were 0.44 eV off against 0.38, though 70% of those measured at 0.2 eV or more had the right sign. The works were compared with those of 62 pairs, mostly from liquid drops on ceramics or glass and then raised by 28% (the median by which the solid metals' calculated surface energies exceed their liquids' measured surface tensions), and were 0.76 J/m² too high on average, most of all on nitrides, SiC and diamond, and their differences were worse than predicting none (1.04 against 0.54 J/m²). The dipole is unchecked. Where two metals' barriers were calculated to differ by 0.65 eV or more, the measured difference was typically a third of that, so a ranking of metals is the calculation's, and may not hold in real contacts. The 25 electron barriers that were calculated at 0.6 eV or less, with 1.5 eV or more for holes, were 0.5 eV too low on average. About a fifth of the library was added after this comparison: most of its magnets, ordered alloys and semimetals, every crystal of over 24 atoms, and those with Pr, Nd or a noble gas. Eleven electron barriers with those metals, seven of them Cr's, were then 0.77 eV off, or 0.43 without Cr on BN, which was 2.2 eV too low. Three more were stopped unfinished.", "properties": {"electron barrier": {"bar": "missed, with an error in a change of substrate of 0.63 eV, against a bar of 0.40 and 1.31 for predicting no change", "least_change_taken_as_resolved": "0.65 eV"}, "hole barrier": {"bar": "missed, with an error in a change of substrate of 0.80 eV, against a bar of 0.40 and 1.71 for predicting no change", "least_change_taken_as_resolved": "0.8 eV"}}, "failed": {"a barrier's change between two metals on one substrate": "an error of 0.44 eV, against a bar of 0.40 and 0.38 for predicting no change", "work of separation": "an error in a change of 1.04 J/m², against a bar of 0.45 and 0.54 for predicting no change"}}, "known_limit": "Against measurements of liquid metals on crystals with a gap, this method's works of separation did worse than predicting no change. They are those of ideal, clean faces, and can be many times the measured ones, above all on diamond, SiC and nitrides.", "warnings": ["Nothing tests how far the two crystals would react in time, or whether this interface could be grown. Other faces, endings or oxygen contents can give very different values."], "caution": "Some of these results are doubtful; see the notes after them.", "substrate": {"formula": "OsAs2", "space_group": "Pnnm", "lattice_lengths_A": [5.411, 6.197, 3.027], "face": "(101)", "cells_in_the_ending": 1, "outer_planes_before_relaxing": "As₂, Os₂ at 0.5 Å, As₂ at 0.9 Å, As₂ at 2.6 Å", "on_the_relaxed_bare_face": "each element's outermost atom lies at a depth of 0.0 Å for As and 0.5 Å for Os", "hse06_gap_eV": 1.25, "r2scan_rvv10_gap_without_spin_orbit_coupling_eV": 0.81, "spin_orbit_coupling_included": true, "bare_ionisation_energy_eV": 5.35, "bare_electron_affinity_eV": 4.1}, "film": {"formula": "YP", "space_group": "Fm-3m", "lattice_lengths_A": [5.67, 5.67, 5.67], "face": "(100)", "cells_in_the_ending": 1, "outer_planes_before_relaxing": "YP, YP at 2.8 Å", "on_the_relaxed_bare_face": "each element's outermost atom lies at a depth of 0.0 Å for P and 0.1 Å for Y", "note": "The lattice lengths are the unstrained crystal's, and the bare levels the strained film's.", "bare_work_function_eV": 4.02}, "fit": "5 cells of YP(100) on 2 of OsAs₂(101), with [031] along [1-1-1], in 76.8 Å² and 158 atoms; the film is strained by −2.2% and −2.2% in the plane and +0.6% along its normal", "values": {"electron_barrier_eV": 0.74, "hole_barrier_eV": 0.52, "work_of_separation_J_per_m2": 1.53, "shortest_distance_across_A": 2.39, "interface_dipole_eV": -0.82}, "standard_errors": {}, "definitions": {"electron_barrier_eV": "The substrate's conduction edge less the Fermi level.", "hole_barrier_eV": "The Fermi level less the substrate's valence edge.", "work_of_separation_J_per_m2": "The energy to part the interface into two relaxed slabs, with the film still strained.", "shortest_distance_across_A": "The shortest distance between an atom of the substrate and one of the film.", "interface_dipole_eV": "How far joining raises the film's levels against the substrate's, from where a common vacuum level puts them."}, "search": ["the learned potential PET-MAD, with D3's dispersion, relaxed 32 placings, and has a work of separation of 1.46 J/m² for this one", "OsAs₂ ends, before relaxing and in one cell of its face, in As₂, Os₂ at 0.5 Å, As₂ at 0.9 Å, As₂ at 2.6 Å", "YP ends, before relaxing and in one cell of its face, in YP, YP at 2.8 Å"], "other_endings": [], "bonding": "shortest distance across 2.39 Å (P–As, the film's atom first); contacts within 1.17 times their covalent radii and 0.7 Å of both atoms' shortest: P–As 2.6 per nm² at 2.39–2.49 Å, P–Os 3.9 per nm² at 2.55–2.77 Å, Y–As 7.8 per nm² at 2.78–3.51 Å, Y–Os 3.9 per nm² at 2.88–3.28 Å", "structure": {"cell_A": [[6.197, 6.2, 0.0], [-6.197, 6.2, 0.0], [0.0, 0.0, 50.4]], "symbols": "As As Os Os As As As As Os Os As As As As Os Os As As As As Os Os As As As As Os Os As As As As Os Os As As As As Os Os As As As As Os Os As As As As Os Os As As As As Os Os As As As As Os Os As As As As Os Os As As As As Os Os As As As As Os Os As As As As Os Os As As As As Os Os As As As As Os Os As As As As Os Os As As Y P Y P Y P Y P Y P Y P Y P Y P Y P Y P Y P Y P Y P Y P Y P Y P Y P Y P Y P Y P Y P Y P Y P Y P Y P", "substrate_atoms": 108, "positions_from_the_learned_potential_A": [[2.25, 4.87, 7.38], [0.85, 1.77, 7.38], [0.08, 5.75, 7.87], [-3.18, 8.85, 7.87], [-2.25, 6.58, 7.98], [-0.85, 9.68, 7.99], [2.27, 3.38, 9.99], [-5.37, 6.48, 9.99], [-0.01, 4.18, 10.42], [-3.09, 7.29, 10.42], [3.94, 5.02, 10.84], [-0.84, 8.11, 10.84], [-3.93, 8.06, 12.6], [0.83, 4.96, 12.6], [-0.0, 2.67, 13.06], [3.1, 5.77, 13.06], [-2.27, 9.67, 13.51], [-0.83, 6.57, 13.51], [-3.93, 6.59, 15.25], [0.83, 3.48, 15.25], [0.0, 1.19, 15.7], [3.1, 4.29, 15.7], [-2.27, 8.2, 16.15], [-0.83, 11.3, 16.15], [2.27, 5.11, 17.89], [0.83, 2.01, 17.89], [-0.0, 5.91, 18.34], [-3.1, 9.01, 18.34], [-2.27, 6.72, 18.79], [-0.83, 9.82, 18.79], [2.27, 3.63, 20.53], [-5.37, 6.73, 20.53], [-0.0, 4.43, 20.98], [-3.1, 7.53, 20.98], [3.93, 5.24, 21.43], [-0.83, 8.34, 21.43], [-3.93, 8.35, 23.17], [0.83, 5.25, 23.17], [-0.0, 2.96, 23.62], [3.1, 6.06, 23.62], [-2.27, 9.96, 24.07], [-0.83, 6.86, 24.07], [-3.93, 6.85, 25.8], [0.82, 3.76, 25.84], [0.01, 1.49, 26.24], [3.08, 4.55, 26.28], [-2.27, 8.48, 26.7], [-0.83, 11.55, 26.59], [2.31, 5.32, 28.58], [0.89, 2.19, 28.5], [6.18, 6.2, 28.63], [-3.04, 9.23, 28.92], [-2.28, 6.95, 29.24], [-0.81, 10.21, 29.21], [-3.95, 4.87, 7.38], [0.85, 7.97, 7.38], [0.08, 11.95, 7.87], [3.01, 8.85, 7.87], [3.94, 6.58, 7.98], [-0.85, 3.48, 7.99], [2.27, 9.58, 9.99], [0.82, 6.48, 9.99], [-0.01, 10.38, 10.42], [3.11, 7.29, 10.42], [-2.26, 5.02, 10.84], [-0.84, 1.91, 10.84], [2.27, 8.06, 12.6], [0.83, 11.16, 12.6], [-0.0, 8.87, 13.06], [-3.1, 5.77, 13.06], [-2.27, 3.47, 13.51], [5.37, 6.57, 13.51], [2.27, 6.59, 15.25], [0.83, 9.69, 15.25], [0.0, 7.39, 15.7], [-3.1, 4.29, 15.7], [3.93, 8.2, 16.15], [-0.83, 5.1, 16.15], [-3.93, 5.11, 17.89], [0.83, 8.21, 17.89], [-0.0, 12.11, 18.34], [3.1, 9.01, 18.34], [3.93, 6.72, 18.79], [-0.83, 3.62, 18.79], [2.27, 9.83, 20.53], [0.83, 6.73, 20.53], [-0.0, 10.63, 20.98], [3.1, 7.53, 20.98], [-2.27, 5.24, 21.43], [-0.83, 2.14, 21.43], [2.27, 8.35, 23.17], [0.83, 11.45, 23.17], [0.0, 9.16, 23.62], [-3.1, 6.06, 23.62], [-2.27, 3.76, 24.07], [5.37, 6.86, 24.07], [2.28, 6.84, 25.85], [0.86, 9.93, 25.8], [0.01, 7.65, 26.31], [-3.08, 4.56, 26.29], [-2.27, 2.28, 26.79], [-0.81, 5.37, 26.8], [-3.99, 5.32, 28.47], [0.83, 8.45, 28.55], [0.01, 6.17, 29.07], [3.07, 9.32, 29.0], [4.01, 6.98, 29.25], [-0.79, 3.76, 29.42], [3.06, 7.77, 42.9], [4.3, 5.29, 43.02], [4.3, 5.28, 40.16], [3.06, 7.77, 40.13], [3.06, 7.76, 37.3], [4.3, 5.28, 37.3], [4.3, 5.29, 34.53], [3.05, 7.78, 34.55], [3.05, 7.74, 31.82], [4.22, 5.27, 31.87], [-5.62, 6.53, 42.9], [1.82, 10.25, 43.02], [1.82, 10.25, 40.16], [-5.62, 6.53, 40.13], [-5.62, 6.52, 37.3], [1.82, 10.24, 37.3], [1.83, 10.24, 34.41], [-5.6, 6.53, 34.4], [-5.73, 6.41, 31.49], [1.89, 10.13, 31.39], [1.82, 4.05, 42.9], [-3.14, 7.77, 43.02], [-3.14, 7.76, 40.16], [1.82, 4.05, 40.13], [1.82, 4.04, 37.3], [-3.14, 7.76, 37.3], [-3.15, 7.78, 34.46], [1.82, 4.04, 34.45], [1.78, 4.15, 31.55], [-3.23, 7.83, 31.26], [-0.66, 9.01, 42.9], [0.58, 6.53, 43.02], [0.58, 6.52, 40.16], [-0.66, 9.01, 40.13], [-0.66, 9.0, 37.3], [0.58, 6.52, 37.3], [0.56, 6.51, 34.43], [-0.66, 8.99, 34.47], [-0.73, 8.97, 31.69], [0.52, 6.53, 31.54], [-1.9, 5.29, 42.9], [-0.66, 2.81, 43.02], [-0.66, 2.8, 40.16], [-1.9, 5.29, 40.13], [-1.9, 5.28, 37.3], [-0.66, 2.8, 37.3], [-0.64, 2.82, 34.48], [-1.92, 5.3, 34.46], [-1.93, 5.24, 31.66], [-0.61, 2.8, 31.7]], "relaxed_positions_A": [[2.25, 4.87, 7.38], [0.85, 1.77, 7.38], [0.08, 5.75, 7.87], [-3.18, 8.85, 7.87], [-2.25, 6.58, 7.98], [-0.85, 9.68, 7.99], [2.27, 3.38, 9.99], [-5.37, 6.48, 9.99], [-0.01, 4.18, 10.42], [-3.09, 7.29, 10.42], [3.94, 5.02, 10.84], [-0.84, 8.11, 10.84], [-3.93, 8.06, 12.6], [0.83, 4.96, 12.6], [0.0, 2.67, 13.06], [3.1, 5.77, 13.06], [-2.27, 9.67, 13.51], [-0.83, 6.57, 13.51], [-3.93, 6.59, 15.25], [0.83, 3.48, 15.25], [0.0, 1.19, 15.7], [3.1, 4.29, 15.7], [-2.27, 8.2, 16.15], [-0.83, 11.3, 16.15], [2.27, 5.11, 17.89], [0.83, 2.01, 17.89], [0.0, 5.91, 18.34], [-3.1, 9.01, 18.34], [-2.27, 6.72, 18.79], [-0.83, 9.82, 18.79], [2.27, 3.63, 20.53], [-5.37, 6.73, 20.53], [0.0, 4.43, 20.98], [-3.1, 7.53, 20.98], [3.93, 5.24, 21.43], [-0.83, 8.34, 21.43], [-3.93, 8.35, 23.17], [0.83, 5.25, 23.17], [0.0, 2.96, 23.62], [3.1, 6.06, 23.62], [-2.27, 9.96, 24.07], [-0.83, 6.86, 24.07], [-3.93, 6.86, 25.8], [0.82, 3.77, 25.84], [0.01, 1.5, 26.22], [3.08, 4.57, 26.26], [-2.27, 8.49, 26.68], [-0.83, 11.57, 26.55], [2.29, 5.3, 28.57], [0.88, 2.17, 28.49], [6.16, 6.17, 28.63], [-3.05, 9.22, 28.89], [-2.27, 6.95, 29.22], [-0.82, 10.2, 29.2], [-3.95, 4.87, 7.38], [0.85, 7.97, 7.38], [0.08, 11.95, 7.87], [3.01, 8.85, 7.87], [3.94, 6.58, 7.98], [-0.85, 3.48, 7.99], [2.27, 9.58, 9.99], [0.82, 6.48, 9.99], [-0.01, 10.38, 10.42], [3.11, 7.29, 10.42], [-2.26, 5.02, 10.84], [-0.84, 1.91, 10.84], [2.27, 8.06, 12.6], [0.83, 11.16, 12.6], [0.0, 8.87, 13.06], [-3.1, 5.77, 13.06], [-2.27, 3.47, 13.51], [5.37, 6.57, 13.51], [2.27, 6.59, 15.25], [0.83, 9.69, 15.25], [0.0, 7.39, 15.7], [-3.1, 4.29, 15.7], [3.93, 8.2, 16.15], [-0.83, 5.1, 16.15], [-3.93, 5.11, 17.89], [0.83, 8.21, 17.89], [0.0, 12.11, 18.34], [3.1, 9.01, 18.34], [3.93, 6.72, 18.79], [-0.83, 3.62, 18.79], [2.27, 9.83, 20.53], [0.83, 6.73, 20.53], [0.0, 10.63, 20.98], [3.1, 7.53, 20.98], [-2.27, 5.24, 21.43], [-0.83, 2.14, 21.43], [2.27, 8.35, 23.17], [0.83, 11.45, 23.17], [0.0, 9.16, 23.62], [-3.1, 6.06, 23.62], [-2.27, 3.76, 24.07], [5.37, 6.86, 24.07], [2.27, 6.86, 25.84], [0.85, 9.95, 25.79], [0.01, 7.67, 26.31], [-3.08, 4.57, 26.28], [-2.27, 2.29, 26.76], [-0.81, 5.38, 26.78], [-4.01, 5.31, 28.48], [0.84, 8.43, 28.56], [0.01, 6.16, 29.06], [3.07, 9.32, 28.97], [4.0, 6.96, 29.25], [-0.8, 3.77, 29.4], [3.07, 7.77, 42.92], [4.31, 5.29, 43.04], [4.31, 5.29, 40.17], [3.07, 7.77, 40.15], [3.07, 7.76, 37.32], [4.31, 5.28, 37.32], [4.32, 5.28, 34.52], [3.06, 7.77, 34.54], [3.08, 7.7, 31.83], [4.25, 5.22, 31.85], [-5.61, 6.53, 42.92], [1.83, 10.25, 43.04], [1.83, 10.25, 40.17], [-5.61, 6.53, 40.15], [-5.6, 6.52, 37.32], [1.83, 10.24, 37.32], [1.83, 10.24, 34.44], [-5.58, 6.52, 34.39], [-5.72, 6.39, 31.46], [1.93, 10.09, 31.37], [1.83, 4.05, 42.92], [-3.13, 7.77, 43.04], [-3.13, 7.77, 40.17], [1.83, 4.05, 40.15], [1.83, 4.04, 37.32], [-3.13, 7.76, 37.32], [-3.14, 7.77, 34.5], [1.83, 4.03, 34.45], [1.79, 4.13, 31.56], [-3.2, 7.83, 31.23], [-0.65, 9.01, 42.92], [0.59, 6.53, 43.04], [0.59, 6.53, 40.17], [-0.65, 9.01, 40.15], [-0.65, 9.0, 37.32], [0.59, 6.52, 37.32], [0.57, 6.51, 34.45], [-0.65, 8.99, 34.48], [-0.69, 8.96, 31.69], [0.55, 6.52, 31.53], [-1.89, 5.29, 42.92], [-0.65, 2.81, 43.04], [-0.65, 2.81, 40.17], [-1.89, 5.29, 40.15], [-1.89, 5.28, 37.32], [-0.65, 2.8, 37.32], [-0.63, 2.81, 34.5], [-1.91, 5.3, 34.45], [-1.92, 5.25, 31.64], [-0.59, 2.8, 31.68]], "largest_force_eV_per_A": 0.022}, "notes_on_the_results": {"warnings": ["The slab of OsAs₂ carries a field, by which its levels are put 0.18 eV lower at the interface than in its middle. The values are less sure for that.", "Alone, the slab of OsAs₂ has states deep in its gap, as a face that isn't fully reconstructed does. Its bare levels, the dipole and the work may therefore be far from a real surface's, and so may the line-up where the crystals hardly bond.", "YP has few states at its Fermi level, which its faces, strain or doping can therefore move, and it's calculated without spin–orbit coupling."]}, "run_times": ["structure search with the learned potential PET-MAD and D3 (158 atoms): 163 s on 16 vCPUs (Intel Xeon).", "r²SCAN+rVV10 potentials and edges of a bulk crystal in our DFT code (6 atoms): 11 s on 16 vCPUs (Intel Xeon).", "HSE06 band edges of a bulk crystal in our DFT code (6 atoms): 9 s on 16 vCPUs (AMD EPYC).", "r²SCAN+rVV10 relaxation of a slab in our DFT code, 3 runs (50 to 158 atoms): 18 to 442 s each on 16 vCPUs (AMD EPYC).", "r²SCAN+rVV10 single point of a slab in our DFT code, 2 runs (108 to 158 atoms): 197 to 776 s each on 60 vCPUs (Intel Xeon).", "r²SCAN+rVV10 single point of a slab in our DFT code (50 atoms): 31 s on 16 vCPUs (AMD EPYC)."]}